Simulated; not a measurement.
{"formula": "SrScO(BO3)", "space_group": "Pnma", "property": "phonon spectrum", "method": {"name": "harmonic phonons by finite displacements in r²SCAN", "program": "The DFT code for the forces and phonopy 4.13 for the interpolation, with our own scripts for the force constants and sums", "known_error": "In our tests of r²SCAN on insulators without moments, the highest optical frequency at Γ, without any longitudinal shift, was typically 1.3% from the measured one (91 crystals) and the entropy at 298 K 1.2% (62), with nine in ten within about 6 and 4%, but one soft polar mode was 30% too low."}, "notes": ["The force constants are from frozen waves at 8 distinct wavevectors, on a superlattice that is at least 6 Å across.", "The LO–TO splitting is from Born charges and ε∞ found by perturbation theory with r²SCAN.", "On a superlattice under 10 Å across the displacements may be off by 5% or more, since it has few of the long waves on which they rest.", "The sums over the modes are given whether or not the crystal survives to each temperature, and leave out anharmonicity and thermal expansion.", "An instability between the calculated wavevectors could be missed, as could a weak one to a uniform strain.", "The Debye temperature is that of a Debye spectrum with the same mean frequency, and can lie far from the usual one, which rests on the sound waves.", "The dispersion's lines are in the reciprocal axes of the conventional cell, and run from Γ up to the wave that doubles the primitive cell. A point with * is interpolated, which is least sure for the lowest branches, and can make a real mode imaginary. At ζ = 0 the longitudinal modes have their shift for that direction. On a superlattice under 10 Å across, a low mode with * can be off by half or more, as one was in our test of HfVGe.", "Wavevectors q are in the reciprocal axes of the conventional cell.", "The remaining notes are on the crystal's structure and ground state.", "The gap in r²SCAN is typically 20 to 30% too narrow, by our tests."], "values": {"has_imaginary_modes": false, "highest_frequency_cm-1": 1376, "optical_frequencies_at_gamma_cm-1": [59, 75, 77, 82, 97, 102, 108, 136, 142, 144, 146, 160, 167, 169, 177, 179, 180, 190, 191, 192, 200, 201, 212, 227, 227, 234, 238, 242, 244, 245, 249, 250, 252, 255, 259, 261, 273, 283, 285, 291, 301, 319, 339, 364, 365, 366, 401, 420, 420, 437, 439, 473, 496, 501, 522, 526, 553, 605, 606, 607, 611, 624, 626, 632, 634, 719, 719, 719, 720, 943, 944, 944, 944, 1191, 1198, 1259, 1288, 1295, 1318, 1326, 1376], "frequencies_at_zone_boundary_cm-1": {"q = (0, 0, 1/2)": [36, 36, 70, 70, 76, 76, 94, 94, 111, 111, 120, 120, 150, 150, 163, 163, 171, 171, 174, 174, 191, 191, 198, 198, 224, 224, 234, 234, 241, 241, 243, 243, 246, 246, 247, 247, 260, 260, 260, 260, 281, 281, 307, 307, 324, 324, 365, 365, 395, 395, 420, 420, 439, 439, 514, 514, 526, 526, 542, 542, 605, 605, 613, 613, 625, 625, 629, 629, 719, 719, 719, 719, 943, 943, 944, 944, 1236, 1236, 1264, 1264, 1315, 1315, 1367, 1367], "q = (1/2, 0, 0)": [42, 42, 66, 66, 67, 67, 99, 99, 120, 120, 124, 124, 139, 139, 150, 150, 168, 168, 178, 178, 181, 181, 192, 192, 220, 220, 226, 226, 236, 236, 244, 244, 249, 249, 257, 257, 259, 259, 260, 260, 290, 290, 312, 312, 344, 344, 365, 365, 401, 401, 420, 420, 435, 435, 487, 487, 524, 524, 564, 564, 606, 606, 609, 609, 616, 616, 641, 641, 719, 719, 719, 719, 944, 944, 944, 944, 1194, 1194, 1279, 1279, 1341, 1341, 1361, 1361], "q = (1/2, 0, 1/2)": [47, 47, 62, 62, 90, 90, 93, 93, 100, 100, 142, 142, 149, 149, 166, 166, 172, 172, 173, 173, 181, 181, 191, 191, 201, 201, 227, 227, 241, 241, 243, 243, 245, 245, 247, 247, 260, 260, 265, 265, 290, 290, 327, 327, 330, 330, 365, 365, 387, 387, 420, 420, 447, 447, 486, 486, 522, 522, 561, 561, 604, 604, 611, 611, 620, 620, 635, 635, 719, 719, 719, 719, 944, 944, 944, 944, 1238, 1238, 1241, 1241, 1342, 1342, 1358, 1358], "q = (0, 1/2, 1/2)": [100, 100, 114, 114, 124, 124, 127, 127, 163, 163, 165, 165, 170, 170, 200, 200, 200, 200, 207, 207, 220, 220, 227, 227, 234, 234, 250, 250, 258, 258, 264, 264, 277, 277, 288, 288, 302, 302, 303, 303, 309, 309, 339, 339, 347, 347, 351, 351, 405, 405, 411, 411, 461, 461, 466, 466, 534, 534, 546, 546, 599, 599, 600, 600, 602, 602, 610, 610, 764, 764, 766, 766, 933, 933, 933, 933, 1193, 1193, 1195, 1195, 1273, 1273, 1275, 1275], "q = (1/2, 1/2, 1/2)": [106, 106, 106, 106, 128, 128, 128, 128, 163, 163, 163, 163, 183, 183, 183, 183, 204, 204, 204, 204, 226, 226, 226, 226, 241, 241, 241, 241, 260, 260, 260, 260, 283, 283, 283, 283, 299, 299, 299, 299, 325, 325, 325, 325, 350, 350, 350, 350, 409, 409, 409, 409, 464, 464, 464, 464, 540, 540, 540, 540, 600, 600, 600, 600, 606, 606, 606, 606, 764, 764, 764, 764, 933, 933, 933, 933, 1194, 1194, 1194, 1194, 1274, 1274, 1274, 1274], "q = (0, 1/2, 0)": [108, 108, 112, 112, 117, 117, 133, 133, 153, 153, 161, 161, 166, 166, 200, 200, 204, 204, 217, 217, 220, 220, 228, 228, 239, 239, 240, 240, 252, 252, 258, 258, 279, 279, 280, 280, 307, 307, 307, 307, 324, 324, 330, 330, 345, 345, 357, 357, 405, 405, 414, 414, 459, 459, 464, 464, 533, 533, 544, 544, 599, 599, 600, 600, 604, 604, 610, 610, 764, 764, 766, 766, 933, 933, 933, 933, 1193, 1193, 1194, 1194, 1273, 1273, 1275, 1275], "q = (1/2, 1/2, 0)": [109, 109, 109, 109, 126, 126, 126, 126, 154, 154, 154, 154, 184, 184, 184, 184, 209, 209, 209, 209, 228, 228, 228, 228, 244, 244, 244, 244, 250, 250, 250, 250, 281, 281, 281, 281, 303, 303, 303, 303, 327, 327, 327, 327, 352, 352, 352, 352, 410, 410, 410, 410, 462, 462, 462, 462, 538, 538, 538, 538, 601, 601, 601, 601, 606, 606, 606, 606, 765, 765, 765, 765, 933, 933, 933, 933, 1194, 1194, 1194, 1194, 1274, 1274, 1274, 1274]}, "dispersion_cm-1": {"(ζ, 0, 0)": {"ζ = 0": [0, 0, 0, 59, 75, 77, 82, 97, 102, 109, 136, 142, 144, 146, 160, 167, 169, 177, 179, 180, 190, 192, 192, 201, 202, 212, 227, 227, 234, 238, 242, 244, 245, 249, 250, 255, 259, 260, 261, 273, 285, 291, 296, 301, 339, 364, 365, 366, 397, 401, 420, 420, 437, 439, 473, 500, 522, 526, 553, 574, 606, 606, 607, 611, 624, 626, 633, 634, 719, 719, 719, 720, 943, 944, 944, 945, 1191, 1198, 1286, 1295, 1318, 1326, 1362, 1376], "ζ = 1/4*": [21, 34, 60, 62, 64, 72, 92, 96, 101, 105, 136, 140, 142, 144, 157, 167, 168, 169, 178, 179, 184, 186, 191, 192, 210, 215, 226, 233, 235, 237, 244, 245, 247, 249, 250, 256, 259, 260, 261, 265, 288, 294, 304, 306, 337, 359, 364, 365, 399, 401, 420, 420, 436, 438, 477, 496, 523, 525, 557, 572, 606, 606, 608, 611, 619, 620, 638, 639, 719, 719, 719, 719, 943, 944, 944, 945, 1192, 1197, 1280, 1287, 1330, 1334, 1361, 1371], "ζ = 1/2": [42, 42, 66, 66, 67, 67, 99, 99, 120, 120, 124, 124, 139, 139, 150, 150, 168, 168, 178, 178, 181, 181, 192, 192, 220, 220, 226, 226, 236, 236, 244, 244, 249, 249, 257, 257, 259, 259, 260, 260, 290, 290, 312, 312, 344, 344, 365, 365, 401, 401, 420, 420, 435, 435, 487, 487, 524, 524, 564, 564, 606, 606, 609, 609, 616, 616, 641, 641, 719, 719, 719, 719, 944, 944, 944, 944, 1194, 1194, 1279, 1279, 1341, 1341, 1361, 1361]}, "(0, ζ, 0)": {"ζ = 0": [0, 0, 0, 59, 75, 77, 82, 97, 102, 108, 136, 142, 144, 146, 160, 169, 177, 179, 180, 190, 191, 192, 200, 201, 212, 217, 227, 227, 234, 238, 242, 245, 249, 250, 252, 255, 259, 261, 273, 278, 283, 285, 291, 301, 319, 339, 365, 366, 401, 420, 420, 437, 439, 473, 496, 501, 522, 526, 531, 553, 605, 606, 607, 611, 624, 626, 632, 634, 719, 719, 719, 755, 943, 944, 944, 944, 1191, 1198, 1259, 1288, 1295, 1318, 1326, 1376], "ζ = 1/4*": [64, 82, 104, 117, 118, 126, 132, 133, 137, 140, 143, 144, 152, 161, 175, 176, 178, 188, 202, 206, 210, 219, 220, 221, 233, 236, 243, 246, 247, 252, 255, 259, 267, 272, 277, 277, 286, 286, 292, 293, 296, 297, 303, 308, 320, 342, 367, 372, 394, 403, 413, 419, 453, 468, 488, 495, 510, 517, 527, 553, 602, 603, 603, 605, 613, 614, 617, 620, 742, 743, 745, 761, 934, 934, 938, 940, 1184, 1192, 1230, 1245, 1272, 1295, 1299, 1319], "ζ = 1/2": [108, 108, 112, 112, 117, 117, 133, 133, 153, 153, 161, 161, 166, 166, 200, 200, 204, 204, 217, 217, 220, 220, 228, 228, 239, 239, 240, 240, 252, 252, 258, 258, 279, 279, 280, 280, 307, 307, 307, 307, 324, 324, 330, 330, 345, 345, 357, 357, 405, 405, 414, 414, 459, 459, 464, 464, 533, 533, 544, 544, 599, 599, 600, 600, 604, 604, 610, 610, 764, 764, 766, 766, 933, 933, 933, 933, 1193, 1193, 1194, 1194, 1273, 1273, 1275, 1275]}, "(0, 0, ζ)": {"ζ = 0": [0, 0, 0, 59, 75, 77, 82, 97, 102, 108, 136, 142, 144, 146, 160, 167, 169, 177, 179, 180, 190, 191, 192, 200, 202, 227, 227, 234, 238, 242, 244, 245, 249, 250, 252, 255, 257, 259, 261, 276, 283, 285, 291, 301, 319, 364, 365, 366, 368, 401, 420, 420, 437, 439, 496, 501, 522, 526, 553, 563, 605, 606, 607, 611, 624, 626, 632, 634, 719, 719, 719, 720, 943, 944, 944, 944, 1198, 1259, 1268, 1288, 1295, 1318, 1359, 1376], "ζ = 1/4*": [18, 38, 51, 63, 73, 80, 86, 92, 100, 110, 131, 141, 142, 148, 153, 168, 170, 175, 178, 182, 186, 191, 192, 205, 210, 230, 231, 236, 239, 239, 243, 244, 245, 247, 249, 252, 256, 259, 261, 273, 278, 282, 302, 305, 315, 345, 364, 365, 384, 400, 420, 420, 438, 439, 503, 508, 520, 530, 546, 556, 604, 608, 610, 611, 624, 625, 630, 631, 719, 719, 719, 719, 943, 944, 944, 944, 1209, 1260, 1267, 1267, 1307, 1318, 1362, 1373], "ζ = 1/2": [36, 36, 70, 70, 76, 76, 94, 94, 111, 111, 120, 120, 150, 150, 163, 163, 171, 171, 174, 174, 191, 191, 198, 198, 224, 224, 234, 234, 241, 241, 243, 243, 246, 246, 247, 247, 260, 260, 260, 260, 281, 281, 307, 307, 324, 324, 365, 365, 395, 395, 420, 420, 439, 439, 514, 514, 526, 526, 542, 542, 605, 605, 613, 613, 625, 625, 629, 629, 719, 719, 719, 719, 943, 943, 944, 944, 1236, 1236, 1264, 1264, 1315, 1315, 1367, 1367]}}, "density_of_states": {"bin_width_cm-1": 100, "percent_of_modes": [4, 19, 25, 11, 8, 6, 9, 5, 0, 5, 0, 2, 6, 2]}, "mean_frequency_cm-1": 450, "mean_frequency_by_element_cm-1": {"Sr": 152, "Sc": 268, "B": 891, "O": 459}, "debye_temperature_of_the_mean_frequency_K": 863, "widest_gap_cm-1": 239, "branch_groups": [{"branches": 60, "range_cm-1": [0, 574], "kinetic_energy_percent": {"O": 56, "Sr": 20, "Sc": 20}}, {"branches": 8, "range_cm-1": [598, 641], "kinetic_energy_percent": {"O": 91}}, {"branches": 4, "range_cm-1": [719, 766], "kinetic_energy_percent": {"B": 77, "O": 23}}, {"branches": 4, "range_cm-1": [931, 945], "kinetic_energy_percent": {"O": 99}}, {"branches": 8, "range_cm-1": [1184, 1376], "kinetic_energy_percent": {"B": 73, "O": 27}}], "zero_point_energy_meV_per_atom": 83.7, "vibrational_free_energy_meV_per_atom": {"50 K": 84, "100 K": 82, "200 K": 74, "298 K": 60, "600 K": -19, "1000 K": -175}, "vibrational_entropy_J_per_K_mol_atoms": {"50 K": 0.9, "100 K": 4.0, "200 K": 11.3, "298 K": 17.5, "600 K": 31.4, "1000 K": 43.1}, "isochoric_heat_capacity_J_per_K_mol_atoms": {"50 K": 2.3, "100 K": 7.2, "200 K": 13.8, "298 K": 17.4, "600 K": 22.0, "1000 K": 23.7}, "isochoric_specific_heat_at_298_K_J_per_g_K": 0.587, "mean_on_site_force_constant_N_per_m": {"Sr": 144, "Sc": 234, "B": 607, "O": 272}, "rms_displacement_along_one_axis_at_298_K_Å": {"Sr": 0.078, "Sc": 0.073, "B": 0.074, "O": 0.086}, "rms_displacement_along_one_axis_at_0_K_Å": {"Sr": 0.039, "Sc": 0.042, "B": 0.052, "O": 0.057}, "rms_displacement_by_axis_at_298_K_Å": {"Sr": {"a": 0.073, "b": 0.081, "c": 0.081}, "Sc": {"a": 0.069, "b": 0.075, "c": 0.076}, "B": {"a": 0.07, "b": 0.08, "c": 0.071}, "O": {"a": 0.077, "b": 0.098, "c": 0.081}}}, "structure": {"cell": {"a": 10.746, "b": 3.389, "c": 9.623}, "sites": [["Sr", "4c", 0.0913, 0.25, 0.1544], ["Sc", "4c", 0.11, 0.25, 0.5596], ["B", "4c", 0.1954, 0.25, 0.8595], ["O", "4c", -0.007, 0.25, 0.3878], ["O", "4c", 0.0704, 0.25, 0.8845], ["O", "4c", 0.2435, 0.25, 0.7264], ["O", "4c", 0.2759, 0.25, 0.9734]], "relaxed_in": "r²SCAN", "starting_structure": "a guess, made by putting other elements into a known structure and scaling its cell"}, "ground_state": {"method": "r²SCAN", "program": "dft", "energy_above_hull_meV_per_atom": 31, "magnetic_order": "none"}, "notes_on_the_results": {"notes": ["The optical frequencies at Γ are without the shift of the longitudinal modes, which takes none above the highest.", "The zone's boundary is listed only where a wave doubles the cell. The softest mode there has 44% of its kinetic energy on Sr, 30% on O and 22% on Sc, and moves the atoms mostly along b."]}, "run_times": {"this_property": ["r²SCAN single point (28 atoms, 32 k-points): 23 s on 4 vCPUs (AMD EPYC).", "r²SCAN single point, 114 runs: from 9 s (28 atoms, 32 k-points) to 27 s (56 atoms, 16 k-points) on 16 vCPUs (AMD EPYC), summing to 33 min.", "r²SCAN DFPT permittivity and Born charges with their ground state (28 atoms, 32 k-points, further k-points of its own for the field's response): 19 s on 16 vCPUs (AMD EPYC).", "phonopy, phonon spectrum and thermal properties from given force constants (28 atoms): 7 s on 4 vCPUs (AMD EPYC).", "phonopy, phonon density of states from given force constants (28 atoms): 3 s on 4 vCPUs (AMD EPYC).", "phonopy, phonon dispersion from given force constants (28 atoms): 2 s on 4 vCPUs (AMD EPYC).", "Together these used 8.8 vCPU-hours."]}}